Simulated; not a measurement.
{"formula": "Bi2(CO3)3", "space_group": "I2_13", "property": "orbital make-up of the electronic states", "method": {"name": "r²SCAN, with Löwdin's projections of the states", "program": "our DFT code", "known_error": "In our tests on 61 crystals, our DFT code and VASP agreed within 0.05 eV on a centre and 1 point on a share nine times in ten, but another choice of orbitals often changes a share by 10 to 60% of itself, and typically moves a centre by 0.1 eV, or by 0.3 for an early metal's d and 0.7 for a metal's p."}, "notes": ["Our DFT code projects the states on free atoms' orbitals, made orthogonal by Löwdin's method, and our own script averages over energy, so counts and shares are approximate.", "A shell's centre is the mean energy of the middle 80% of its filled states, over all its element's atoms, and its marks are the means around their 10% and 90% points. Its count includes its share of the bonds, so a formally empty shell has one too.", "What a shell has below the lowest energy that is counted, as in the 2s bands of N, O and F, is left out, so its count can be short.", "Energies are from the valence-band top, and states are counted down to −12 eV, or −17 for Bi 6s. A shell may have gaps between its marks, so its centre is a mean and needn't be a level. Weight in a distant band can pull a mark far out, and the centre too.", "The shares of the highest filled and the lowest empty state are means over any states that are degenerate with them. Those within 0.3 eV can differ, since a flatter band nearby can outweigh that state.", "The rest of the states lies in shells that aren't named, such as most elements' outer s, or in no orbital, as between the atoms.", "These states are calculated without spin–orbit coupling, which would split Bi 6p.", "The remaining notes are on the crystal's structure and ground state.", "With spin–orbit coupling a gap in r²SCAN is usually too narrow, so it needn't be nearer the real one than the gap without."], "structure": {"cell": {"a": 9.42}, "sites": [["Bi", "8a", 0.0311, 0.0311, 0.0311], ["C", "12b", 0.3332, 0, 0.25], ["O", "12b", 0.4684, 0, 0.25], ["O", "24c", 0.0006, 0.1307, 0.2668]], "relaxed_in": "r²SCAN", "starting_structure": "a guess, made by putting other elements into another crystal's structure, and relaxing or resizing it with learned potentials"}, "values": {"filled_shells": {"Bi 6s": {"electrons_per_atom": 1.9, "centre_eV": -8.21, "lower_mark_eV": -10.7, "upper_mark_eV": -1.1}, "Bi 6p": {"electrons_per_atom": 1.2, "centre_eV": -4.38, "lower_mark_eV": -8.1, "upper_mark_eV": -1.6}, "C 2p": {"electrons_per_atom": 1.4, "centre_eV": -5.86, "lower_mark_eV": -7.0, "upper_mark_eV": -5.3}, "O 2p": {"electrons_per_atom": 4.7, "centre_eV": -3.28, "lower_mark_eV": -7.5, "upper_mark_eV": -0.8}}, "shares_within_0.3_eV_of_the_valence_band_top_percent": {"O 2p": 83, "Bi 6s": 15, "Bi 6p": 1, "the rest": 1}, "shares_within_0.3_eV_of_the_conduction_band_bottom_percent": {"Bi 6p": 70, "O 2p": 8, "C 2p": 7, "the rest": 15}, "shares_of_the_highest_filled_state_percent": {"O 2p": 81, "Bi 6s": 17, "Bi 6p": 1, "the rest": 1}, "shares_of_the_lowest_empty_state_percent": {"Bi 6p": 69, "C 2p": 9, "O 2p": 5, "the rest": 16}}, "ground_state": {"method": "r²SCAN", "program": "our DFT code", "energy_above_hull_meV_per_atom": 0, "magnetic_order": "none"}, "notes_on_the_results": {"notes": ["The remaining notes are on the crystal's structure and ground state.", "Without spin–orbit coupling, a wide gap in r²SCAN of an oxide of Bi is typically within about 10% of the measured edge of absorption."]}, "run_times": {"this_property": ["Our DFT code, r²SCAN single point with density of states (28 atoms, 4×4×4 k-mesh, 9×9×9 k-mesh for the density of states): 36 s on 16 vCPUs (AMD EPYC)."]}}